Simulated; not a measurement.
{"property": "nucleation of a metal on a surface: a small cluster, flat against heaped", "metal": "Mn", "atoms": 4, "substrate": "bare Si(100), with buckled dimers (p(2×2))", "series": ["Mn clusters on bare Si(100), with buckled dimers (p(2×2)), by the number of atoms", "Clusters of 4 atoms on bare Si(100), with buckled dimers (p(2×2)), by the metal", "Clusters of 4 Mn atoms, by the substrate"], "slab": "The slab was cut from the bulk crystal, with 7 atomic layers and an H-capped back. The lowest 2 layers and their H are held. Its cell has 72 atoms. The p(2×2) buckling stands in for the real face's closely related c(4×2).", "method": "Plane-wave PAW DFT, with a dipole correction, a 2×2 k-mesh shifted off Γ and 0.03 eV of Gaussian smearing, from which the energies are extrapolated to none. r²SCAN+rVV10 (cutoff 510 eV) chose the structures. PBEsol (510 eV) and rev-vdW-DF2 (510 eV) relaxed those again wherever they give a value, with no wider search. All are on r²SCAN+rVV10's lattice. HSE06+D3(BJ) (510 eV) gives single points on r²SCAN+rVV10's structures. In the DFT code each final energy had a search for lower electronic states with collinear spins, which doesn't try every magnetic order. There is no spin–orbit, zero-point or thermal term, and no vibrations were calculated. The free atom is in each method's lowest state, which needn't be the real atom's.", "search": "The learned potentials PET-MAD-S v1.6.0 and PET-OMat-S v1.0.0 (with D3) and a third one relaxed 562 random, grown and altered starts, some of them as deep as the lone adatom, and any that split or came within 4.3 Å of its periodic image was dropped. r²SCAN+rVV10 at 450 eV on a 1×1 k-mesh shifted off Γ began to relax 37 of their low structures, and went on with 9, of which 4 had the full settings. A potential also chose some of the relaxations' steps, but every structure here ends on DFT's own forces (at most 0.06 eV/Å, or 0.08 in the other relaxed methods). HSE06+D3(BJ)'s values for the lone adatom are from another structure, which another search had chosen, and which is 0.84 eV lower in that method. The lone adatom was relaxed from a structure that another search had found.", "definitions": "A cluster is heaped if an atom sits on top of others, or stands over 1.2 Å above one and clearly further from the slab, so an upright one counts. Any other is called flat, and can be tilted, puckered or even three-dimensional. Either may be a saddle. One under which a bond of the slab has parted counts apart, as reacted. Reactions, alloying and defects weren't searched for. But for their difference, the energies are of the lower of flat and heaped, and a positive binding is a gain.", "known_errors": "This method missed our own marks against measurements. In r²SCAN+rVV10, dimers' binding on metals had a median error of 47% (0.09 eV; always guessing the measured median gives 34%), too strong in 6 of 14, with the right sign in 10 of 11 changes over 0.1 eV. Lone atoms' binding, nearly all on metals, had a median error of 26% (0.53 eV; always guessing the measured median gives 15%), too strong in 21 of 26, with the right sign in 48 of 62 changes over 0.1 eV. Whether the flat cluster of six is the lower gave the observed wetting in 50 of 59 pairs, and wrongly said 'wets' in 9 and 'does not wet' in 0, while guessing that metals alone are wetted gets 50. No nitride, silica or passivated face was among these. A search of twice the effort from another seed, on 25 random pairs of this sort, ended over 0.1 eV lower for 8 of 129 structures and as much higher for 1 (by at most 1.2 eV, or 11% of that one's binding against free atoms). It found 6 forms that the first hadn't, and missed 3. With a denser mesh (and a metal one layer thicker) or a wider sheet, the binding per atom of 12 clusters of four against free atoms moved by at most 0.09 eV (2%). Heaped less flat moved by at most 0.11 eV (10% of its mean size), but for one case whose new search missed the lowest heap, by 2.0 eV.", "doubts": ["Some of these results are doubtful; see the notes after them."], "note": "Its flat form's atoms differ in height by 1.7 Å, so that form isn't a level layer. Its heaped form reaches 2.2 Å deeper than the flat one, into the surface or a hollow of it, and so isn't a mound on top.", "energies_eV": {"heaped less flat, for the whole cluster (positive if flat is lower)": {"r²SCAN+rVV10": 0.6, "PBEsol": 0.02, "rev-vdW-DF2": 0.42, "HSE06+D3(BJ)": 0.93}, "binding per atom, against lone adatoms": {"r²SCAN+rVV10": -0.18, "PBEsol": -1.43, "rev-vdW-DF2": -0.84, "HSE06+D3(BJ)": 0.47}, "binding of the last atom, against a lone adatom": {"r²SCAN+rVV10": -0.11, "PBEsol": -1.15, "rev-vdW-DF2": -0.44}, "binding per atom, against free atoms": {"r²SCAN+rVV10": 3.17, "PBEsol": 3.67, "rev-vdW-DF2": 3.11, "HSE06+D3(BJ)": 2.77}, "binding against two clusters, of 2 and 2 atoms": {"r²SCAN+rVV10": 0.23, "PBEsol": 0.9, "rev-vdW-DF2": 0.63, "HSE06+D3(BJ)": 0.42}}, "agreement_on_the_sign": {"heaped less flat, for the whole cluster (positive if flat is lower)": "too close to tell, as a value is within 0.05 eV of zero", "binding per atom, against lone adatoms": "the methods disagree"}, "changes_of_form": ["Of the heaped structures that r²SCAN+rVV10 followed, 2 fell apart, 7 reacted with the surface and 2 became flat. So the one that is given may be barely stable, or a saddle.", "The methods' values for the flat cluster are of unlike magnetic states, whose atoms' moments sum to 0.3 μB in r²SCAN+rVV10, 6.7 μB in PBEsol, 6.9 μB in rev-vdW-DF2 and 0.3 μB in HSE06+D3(BJ)."], "structures_in_r²SCAN+rVV10": {"surface_cell_ang": [[10.87, 0.0], [0.0, 10.87]], "flat": {"shape": "planar", "raised_atoms": 0, "distances_between_neighbours_ang": [2.67, 2.77, 2.9, 2.94], "each_atom's_nearest_in_the_slab_ang": ["Si 2.41, Si 2.46", "Si 2.69, Si 2.76, Si 2.83, Si 2.89, Si 2.91, Si 2.97", "Si 2.44, Si 2.48, Si 2.64", "Si 2.46, Si 2.51, Si 2.64"], "heights_over_the_clean_slab's_highest_atom_but_H_ang": [1.14, -0.58, 0.94, 0.97], "largest_move_of_a_slab_atom_but_H_ang": 0.66, "bader_charge_e": 2.15, "atoms'_Hirshfeld_moments_muB": [4.4, 4.2, -4.4, -4.5], "moment_of_the_cell_muB": 0.0, "highest_filled_and_lowest_empty_level_on_the_mesh_from_the_vacuum_eV": [-4.45, -4.08], "binding_within_the_cluster_lifted_off_and_frozen_eV": 2.5, "binding_of_that_frozen_cluster_to_the_slab_eV": 10.16, "distance_to_its_periodic_image_ang": 6.9, "atoms_from_its_middle_ang": ["Mn -1.98 2.69 0.52", "Mn -0.09 -1.74 -1.20", "Mn 0.00 0.57 0.32", "Mn 2.07 -1.52 0.35"], "nearest_slab_atoms_ang": ["Si -1.19 4.55 -0.79", "Si -2.10 0.13 -0.83", "Si -3.87 1.82 -0.79", "Si 1.70 -3.69 -0.76", "Si 0.49 2.70 -0.84", "Si 4.23 -0.92 -0.78", "Si 2.55 -1.90 -2.22", "Si -0.30 0.93 -2.28", "Si 1.14 -0.47 -3.51", "Si -2.85 3.51 -2.15", "Si -0.14 -4.59 -2.02", "Si -1.60 -3.20 -3.33", "Si -3.02 -1.72 -2.06"]}, "heaped": {"shape": "three-dimensional", "raised_atoms": 1, "distances_between_neighbours_ang": [2.72, 2.74, 2.77, 2.97], "each_atom's_nearest_in_the_slab_ang": ["Si 2.47, Si 2.56, Si 2.62", "Si 2.44, Si 2.46, Si 2.47, Si 2.50, Si 2.60, Si 2.67", "Si 2.63, Si 2.63, Si 2.87, Si 2.89, Si 2.92, Si 3.01", "Si 2.48, Si 2.55, Si 2.56"], "heights_over_the_clean_slab's_highest_atom_but_H_ang": [0.87, -2.81, -0.6, 0.94], "largest_move_of_a_slab_atom_but_H_ang": 0.59, "bader_charge_e": 2.17, "atoms'_Hirshfeld_moments_muB": [-4.4, -3.3, 4.1, 4.2], "moment_of_the_cell_muB": 0.0, "highest_filled_and_lowest_empty_level_on_the_mesh_from_the_vacuum_eV": [-4.67, -4.38], "binding_within_the_cluster_lifted_off_and_frozen_eV": 2.69, "binding_of_that_frozen_cluster_to_the_slab_eV": 9.37, "distance_to_its_periodic_image_ang": 8.0, "atoms_from_its_middle_ang": ["Mn -2.03 0.56 1.27", "Mn 1.77 -0.26 -2.41", "Mn 0.22 0.98 -0.20", "Mn 0.03 -1.28 1.34"], "nearest_slab_atoms_ang": ["Si 0.26 -1.72 -1.17", "Si 0.33 1.18 -3.80", "Si 3.13 -1.64 -3.93", "Si -4.24 0.30 0.21", "Si -0.52 -3.46 0.29", "Si 3.25 1.16 -0.99", "Si 2.19 -0.73 0.11", "Si -1.54 2.87 0.28", "Si -2.50 1.20 -1.23", "Si 4.44 -0.23 -2.53", "Si 1.74 -2.98 -2.57", "Si 1.73 2.51 -2.30", "Si 1.71 -0.23 -5.19", "Si -1.09 -0.23 -2.47", "Si 0.23 3.88 -1.02"]}}, "states_in_HSE06+D3(BJ)": {"flat": {"moment_of_the_cell_muB": 0.0, "highest_filled_and_lowest_empty_level_on_the_mesh_from_the_vacuum_eV": [-4.47, -3.82]}, "heaped": {"moment_of_the_cell_muB": 0.0, "highest_filled_and_lowest_empty_level_on_the_mesh_from_the_vacuum_eV": [-4.69, -4.14]}, "clean slab": {"band_edges_from_the_vacuum_on_a_2x2_mesh_through_Gamma_eV": [-5.52, -4.79]}, "D3's_part_of_heaped_less_flat_which_can_jump_with_coordination_eV": -0.29}, "lone_adatom": {"binding_against_the_free_atom_eV": {"r²SCAN+rVV10": 3.35, "PBEsol": 5.1, "rev-vdW-DF2": 3.95, "HSE06+D3(BJ)": 2.3}, "in_r²SCAN+rVV10": {"each_atom's_nearest_in_the_slab_ang": ["Si 2.24, Si 2.40, Si 2.40, Si 2.53, Si 2.56, Si 2.56"], "heights_over_the_clean_slab's_highest_atom_but_H_ang": [-1.96], "largest_move_of_a_slab_atom_but_H_ang": 1.06, "atoms'_Hirshfeld_moments_muB": [1.7], "moment_of_the_cell_muB": 1.0, "highest_filled_and_lowest_empty_level_on_the_mesh_from_the_vacuum_eV": [-4.83, -4.48]}}, "free_atom's_unpaired_electrons": {"r²SCAN+rVV10": 5.0, "PBEsol": 5.0, "rev-vdW-DF2": 5.0, "HSE06+D3(BJ)": 5.0}, "clean_slab_in_r²SCAN+rVV10": {"band_edges_from_the_vacuum_on_a_2x2_mesh_through_Gamma_eV": [-5.36, -4.98]}, "other_runs": "Those of the lone adatom, the clean slab and the other references are in this pair's record of two atoms, and each smaller cluster's in its own.", "notes_on_the_results": {"doubts": ["The lone adatom lies 2.0 Å below the slab's highest atom but H, and so in the surface or a hollow of it.", "An atom of the flat cluster of 3 lies 0.8 Å below the slab's highest atom but H, and so in the surface or a hollow of it.", "Under the heaped cluster of 3, a slab atom over 4.5 Å away moved by 0.5 Å, so its energy may include a change of the surface itself.", "An atom of the heaped cluster of 3 lies 1.4 Å below the slab's highest atom but H, and so in the surface or a hollow of it.", "An atom of the heaped cluster lies 2.8 Å below the slab's highest atom but H, and so in the surface or a hollow of it.", "In r²SCAN+rVV10 the lone adatom has sunk into the surface, while 3 of the 4 atoms of the cluster that the energies use lie over 1.5 Å higher. So its bindings against lone adatoms include the cost of bringing those up, and don't say how atoms bind when they meet on top of the surface.", "The lowest cluster of 2 lies at another depth than this size's, by over 1.5 Å. So a binding that counts from such a one includes a change of place, and can be large and of either sign.", "With 2 Mn a reacted structure lies lower in r²SCAN+rVV10, so the intact ones that the energies use are only metastable.", "The program questioned the state or energy of the lone adatom in HSE06+D3(BJ) (dispersion_reference_change), the flat cluster in HSE06+D3(BJ) (dispersion_reference_change), the heaped cluster in HSE06+D3(BJ) (dispersion_reference_change) and the clean slab in HSE06+D3(BJ) (dispersion_reference_change)."]}, "run_times": ["relaxations with a learned potential, and not DFT, 5 runs (76 atoms): 1 to 15 s each on one shared H100.", "search for a cluster's structures on the learned potential PET-MAD-S v1.6.0 (76 atoms): 599 s on 8 vCPUs (AMD EPYC).", "search for a cluster's structures on the learned potential PET-OMat-S v1.0.0 (76 atoms): 698 s on 8 vCPUs (AMD EPYC).", "r²SCAN+rVV10 points of a first look at a cluster, in the DFT code, 9 runs (76 atoms): 92 to 209 s each on 8 vCPUs (AMD EPYC, AMD EPYC 9755, Intel Xeon).", "r²SCAN+rVV10 points of a first look at a cluster (first steps chosen on PET-MAD-S v1.6.0, corrected to them), in the DFT code, 6 runs (76 atoms): 113 to 227 s each on 8 vCPUs (AMD EPYC, AMD EPYC 9755).", "r²SCAN+rVV10 points of a first look at a cluster (first steps chosen on PET-OMat-S v1.0.0, corrected to them), in the DFT code, 8 runs (76 atoms): 124 to 230 s each on 8 vCPUs (AMD EPYC, AMD EPYC 9755, Intel Xeon).", "r²SCAN+rVV10 points that relax a cluster (first steps chosen on PET-OMat-S v1.0.0, corrected to them), in the DFT code, 4 runs (76 atoms): 182 to 848 s each on 8 vCPUs (AMD EPYC, Intel Xeon).", "r²SCAN+rVV10 points that relax a cluster, in the DFT code, 3 runs (76 atoms): 27 to 95 s each on 8 vCPUs (AMD EPYC).", "r²SCAN+rVV10 points that relax a cluster (first steps chosen on PET-MAD-S v1.6.0, corrected to them), in the DFT code, 2 runs (76 atoms): 211 to 337 s each on 8 vCPUs (AMD EPYC).", "r²SCAN+rVV10 points that relax a cluster, with the search for lower states (first steps chosen on PET-OMat-S v1.0.0, corrected to them), in the DFT code, 3 runs (76 atoms): 500 to 3,640 s each on 16 vCPUs (Intel Xeon).", "r²SCAN+rVV10 points that relax a cluster, with the search for lower states, in the DFT code (76 atoms): 503 s on 16 vCPUs (Intel Xeon).", "search for a cluster's structures at the lone adatom's depth, on the learned potential PET-MAD-S v1.6.0, 2 runs (76 atoms): 148 to 174 s each on 16 vCPUs (Intel Xeon).", "search for a cluster's structures at the lone adatom's depth, on the learned potential PET-OMat-S v1.0.0, 2 runs (76 atoms): 103 to 231 s each on 16 vCPUs (AMD EPYC, Intel Xeon).", "r²SCAN+rVV10 points of a first look at a cluster (first steps chosen on PET-MAD-S v1.6.0, corrected to them), in the DFT code, 5 runs (76 atoms): 23 to 47 s each on one H100.", "r²SCAN+rVV10 points of a first look at a cluster (first steps chosen on PET-OMat-S v1.0.0, corrected to them), in the DFT code, 7 runs (76 atoms): 20 to 29 s each on one H100.", "PBEsol points that relax a cluster, with the search for lower states (first steps chosen on PET-OMat-S v1.0.0, corrected to them), in the DFT code, 2 runs (76 atoms): 702 to 828 s each on 16 vCPUs (Intel Xeon).", "rev-vdW-DF2 points that relax a cluster, with the search for lower states (first steps chosen on PET-OMat-S v1.0.0, corrected to them), in the DFT code, 2 runs (76 atoms): 332 to 473 s each on 16 vCPUs (AMD EPYC, Intel Xeon).", "HSE06+D3(BJ) single point of a cluster on its slab, with the search for lower states, in the DFT code, 2 runs (76 atoms): 45 to 62 s each on one H100.", "r²SCAN+rVV10 single points of a cluster lifted off its slab, with the search for lower states, in the DFT code, 2 runs (4 atoms): 327 to 350 s each on 8 vCPUs (AMD EPYC)."]}